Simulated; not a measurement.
{"formula": "BaY2Zn3", "space_group": "P4/mmm", "property": "pair of antisites", "of": {"defect": "Ba and Y on each other's sites", "charge": 0}, "method": {"name": "r²SCAN supercell, relaxed in a fixed cell", "program": "dft", "known_error": "It wasn't checked against measurement; in our tests larger cells changed it by up to 0.52 eV, and may change it by more where the two atoms aren't neighbours or leave their sites."}, "notes": ["Two nearby atoms of unlike elements, from among Ba, Y and Zn, were exchanged in a supercell of 48 atoms that repeats every 10.5 Å, and all atoms were relaxed in the fixed cell.", "An element's sites are numbered in the order in which the structure lists them."], "caution": "The crystal's structure or ground state is in some doubt; see the notes after the results.", "values": {"energy_to_exchange_two_nearby_atoms_eV": 1.22}, "structure": {"cell": {"a": 3.701, "c": 11.236}, "sites": [["Ba", "1a", 0, 0, 0], ["Y", "2g", 0, 0, 0.3463], ["Zn", "1d", 0.5, 0.5, 0.5], ["Zn", "2h", 0.5, 0.5, 0.2118]], "relaxed_in": "r²SCAN", "starting_structure": "a guess, made by putting other elements into a known structure and scaling its cell"}, "ground_state": {"method": "r²SCAN", "program": "dft", "energy_above_hull_meV_per_atom": 68, "magnetic_order": "none"}, "notes_on_the_results": {"notes": ["The cheapest pair that stays exchanged is Ba–Y (3.89 Å), whose exchange takes 1.22 eV.", "The mean distance to the atoms that were nearest to each site goes from 3.63 to 3.57 Å with Y on Ba's site (5 Ba, 1 Y and 8 Zn, which end at 3.14 to 3.95 Å) and from 3.08 to 3.29 Å with Ba on Y's site (8 Zn, which end at 3.18 to 3.41 Å). Those atoms are each site's nearest before the swap, and needn't be so afterwards.", "A learned potential (PET-OMat) gave DFT its first guesses, and found no other low minimum by pushing the atoms around this pair, leaving aside any in which it goes back. Also relaxed: Y–Zn1 (3.14 Å), 0.58 eV higher; Y–Zn2 (5.61 Å), 1.11 eV higher; Y–Zn2 (6.04 Å), 1.51 eV higher; Ba–Zn2 (6.32 Å), 1.59 eV higher. Part of that comparison is only on the relaxation's coarser k-points. Y–Zn2 (3.02 Å) and Ba–Zn2 (3.54 Å) don't count, since on relaxing one of the two atoms goes back to its own site. Y–Zn2 (5.61 Å), which is much dearer, fails a check, so its own energy is unsure. Of the 20 atoms over 5.1 Å away, it moves 1 by more than the 0.5 Å that is allowed. The largest such move is Zn's 0.80 Å, so the supercell may be too small for it, or the crystal unstable. A further pair was relaxed only with that potential, which puts Ba–Zn1 (6.20 Å) higher, though it can misrank them.", "The remaining notes are on the crystal's structure and ground state.", "The crystal's relaxation moved far from the starting structure."]}, "run_times": {"this_property": ["The learned potential PET-OMat, relaxations of a supercell with an antisite pair, 2 runs (48 atoms): 28 s (3 defect positions) and 49 s (5 defect positions) on 16 vCPUs (AMD EPYC).", "r²SCAN relaxation in a fixed cell, 10 runs (48 atoms, 3×3×3 k-mesh): from 46 s (5 steps) to 3.2 min (15 steps) on 16 vCPUs, summing to 20 min.", "r²SCAN single point, 2 runs (6 atoms): 11 s (216 k-points) and 28 s (1,024 k-points) on 4 vCPUs (Intel Xeon).", "r²SCAN single point, 2 runs (48 atoms, 128 k-points): 2.1 to 4.1 min each on 16 vCPUs (Intel Xeon).", "Together these used 7.3 vCPU-hours.", "Its runs, timed or not, include those on the perfect crystal."]}}